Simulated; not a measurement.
{"material": "Fd-3m Si(110) on P4mm BaTiO₃(100)", "family": "junctions of semiconductors and insulators", "design": {"substrate": "BaTiO3", "film": "Si", "fit": 1}, "method": "One abrupt interface between two stoichiometric slabs in vacuum, at 0 K, with the film strained to the substrate. Indices are on the axes of each space group's standard setting. Each crystal was relaxed beforehand in r²SCAN+rVV10 in VASP. The learned potential PET-MAD ranked its faces and endings, and with D3 chose the arrangement, and but for magnetic metals and some other magnets set the film's thinning and inner displacements and each slab's far face, which DFT holds as they are. r²SCAN+rVV10 in our DFT code (PAW, 480 eV, dipole correction) relaxed up to 6 Å on each side of the interface, and the same atoms of each slab alone, for up to three pairs of endings. The values are those of the pair with the highest work of separation less the cost of its two cuts, which is the potential's less what the bare slabs gain in DFT. Band edges are those of the unstrained bulk crystals in HSE06, plus any spin–orbit shift from r²SCAN in VASP, lined up by the atoms' potentials in each slab's middle, and followed to the interface along any field there.", "check_against_measurements": {"summary": "The valence offsets were compared with published measurements on 103 pairs, whatever face was measured, and the conduction offsets on 40, many of them derived from measured gaps. They were 0.91 and 0.93 eV off (root mean square). Half of the valence offsets were within 0.38 eV, but 19 missed by over 1 eV, and the worst by 3.9 eV. Sorted afterwards, those with a face that is said to be made neutral by a partly filled plane, or with a warning of a field, did no better than predicting no change, and those with a gap of over 6 eV were about 1.2 eV off. The work and the dipole are unchecked. About a fifth of the library was added after this comparison: most of its magnets, ordered alloys and semimetals, every crystal of over 24 atoms, and those with Pr, Nd or a noble gas.", "properties": {"valence offset": {"bar": "missed, with a mean error in a change of 0.92 eV, against a bar of 0.35 and 1.76 for predicting no change", "least_change_taken_as_resolved": "0.95 eV"}, "conduction offset": {"bar": "missed, with a mean error in a change of 0.70 eV, against a bar of 0.35 and 1.42 for predicting no change", "least_change_taken_as_resolved": "0.95 eV"}}}, "known_limit": "Our DFT code often warns that a k-mesh, which is shifted off Γ, lacks the crystal's symmetry. For 107 bulk crystals with that warning, the HSE06 gaps were within 0.1 eV of VASP's. Its effect on the slabs is untested.", "warnings": ["Nothing tests how far the two crystals would react in time, or whether this interface could be grown. Other faces, endings or oxygen contents can give very different values."], "caution": "Some of these results are doubtful; see the notes after them.", "substrate": {"formula": "BaTiO3", "space_group": "P4mm", "lattice_lengths_A": [3.976, 3.976, 4.038], "face": "(100)", "cells_in_the_ending": 1, "outer_planes_before_relaxing": "TiO₂, BaO at 2.0 Å", "on_the_relaxed_bare_face": "each element's outermost atom lies at a depth of 0.0 Å for O, 0.1 Å for Ti and 1.9 Å for Ba", "hse06_gap_eV": 3.28, "r2scan_rvv10_gap_without_spin_orbit_coupling_eV": 2.21, "spin_orbit_coupling_included": true, "bare_ionisation_energy_eV": 7.45, "bare_electron_affinity_eV": 4.17}, "film": {"formula": "Si", "space_group": "Fd-3m", "lattice_lengths_A": [5.431, 5.431, 5.431], "face": "(110)", "cells_in_the_ending": 1, "outer_planes_before_relaxing": "Si₂, Si₂ at 1.9 Å", "note": "The lattice lengths are the unstrained crystal's, and the bare levels the strained film's.", "hse06_gap_eV": 1.12, "r2scan_rvv10_gap_without_spin_orbit_coupling_eV": 0.72, "spin_orbit_coupling_included": false, "bare_ionisation_energy_eV": 5.59, "bare_electron_affinity_eV": 4.47}, "fit": "3 cells of Si(110) on 4 of BaTiO₃(100), with [1-10] along [010], in 64.2 Å² and 178 atoms; the film is strained by +3.5% and −0.9% in the plane and −0.3% along its normal", "values": {"valence_offset_eV": 2.42, "conduction_offset_eV": 0.25, "work_of_separation_J_per_m2": 1.46, "shortest_distance_across_A": 1.65, "interface_dipole_eV": 0.56, "alignment": "staggered (type II), with the lower conduction edge in BaTiO₃ and the higher valence edge in Si"}, "standard_errors": {}, "definitions": {"valence_offset_eV": "The film's valence edge less the substrate's.", "conduction_offset_eV": "The film's conduction edge less the substrate's.", "work_of_separation_J_per_m2": "The energy to part the interface into two relaxed slabs, with the film still strained.", "shortest_distance_across_A": "The shortest distance between an atom of the substrate and one of the film.", "interface_dipole_eV": "How far joining raises the film's levels against the substrate's, from where a common vacuum level puts them."}, "search": ["the learned potential PET-MAD, with D3's dispersion, relaxed 32 placings of 2 pairs of endings, and has a work of separation of 1.58 J/m² for this one", "BaTiO₃ ends, before relaxing and in one cell of its face, in TiO₂, BaO at 2.0 Å", "Si ends, before relaxing and in one cell of its face, in Si₂, Si₂ at 1.9 Å", "the far face of Si, away from the interface, is capped with hydrogen, which the count of atoms includes"], "other_endings": ["in the same DFT with BaTiO₃ ending in BaO, TiO₂ at 2.0 Å, which ranks 1.07 J/m² behind: valence offset −0.26 eV, conduction offset −2.43 eV, dipole +1.50 eV and work of separation 0.38 J/m², with a bare ionisation energy of 3.83 eV for BaTiO₃ and Si–O nearest across (its joined cell's furthest atom, of Si, moved 0.70 Å; less sure, for a field in a slab, next to no gap in the joined cell and states deep in a bare slab's gap)"], "bonding": "shortest distance across 1.65 Å (Si–O, the film's atom first); contacts within 1.17 times their covalent radii and 0.7 Å of both atoms' shortest: Si–O 4.7 per nm² at 1.65–1.75 Å, Si–Ti 3.1 per nm² at 2.62–2.64 Å", "structure": {"cell_A": [[3.976, 0.0, 0.0], [0.0, 16.152, 0.0], [0.0, 0.0, 56.0]], "symbols": "Ba O Ti O O Ba O Ti O O Ba O Ti O O Ba O Ti O O Ba O Ti O O Ba O Ti O O Ba O Ti O O Ba O Ti O O Ba O Ti O O Ba O Ti O O Ba O Ti O O Ba O Ti O O Ba O Ti O O Ba O Ti O O Ba O Ti O O Ba O Ti O O Ba O Ti O O Ba O Ti O O Ba O Ti O O Ba O Ti O O Si Si Si Si Si Si Si Si Si Si Si Si Si Si Si Si Si Si Si Si Si Si Si Si H H Si Si Si Si Si Si Si Si Si Si Si Si Si Si Si Si Si Si Si Si Si Si Si Si H H Si Si Si Si Si Si Si Si Si Si Si Si Si Si Si Si Si Si Si Si Si Si Si Si H H", "substrate_atoms": 100, "positions_from_the_learned_potential_A": [[0.01, 0.02, 6.88], [1.98, 1.97, 6.83], [2.0, 2.07, 8.72], [1.99, 3.97, 8.73], [3.97, 1.98, 8.74], [0.0, 0.01, 10.78], [1.99, 1.97, 10.77], [1.99, 2.09, 12.74], [1.99, 3.95, 12.74], [0.0, 1.97, 12.74], [0.0, 0.01, 14.73], [1.99, 1.97, 14.73], [1.99, 2.09, 16.72], [1.99, 3.95, 16.72], [0.0, 1.97, 16.72], [0.0, 0.01, 18.71], [1.99, 1.97, 18.71], [1.94, 2.04, 20.66], [2.0, 4.07, 20.72], [0.03, 2.04, 20.66], [3.93, 16.14, 22.65], [2.02, 2.01, 22.59], [1.83, 1.85, 24.61], [2.01, 3.95, 24.66], [0.06, 1.97, 24.53], [0.01, 4.06, 6.88], [1.98, 6.01, 6.83], [2.0, 6.11, 8.72], [1.99, 8.01, 8.73], [3.97, 6.02, 8.74], [0.0, 4.05, 10.78], [1.99, 6.01, 10.77], [1.99, 6.13, 12.74], [1.99, 7.99, 12.74], [0.0, 6.01, 12.74], [0.0, 4.05, 14.73], [1.99, 6.01, 14.73], [1.99, 6.13, 16.72], [1.99, 7.99, 16.72], [0.0, 6.01, 16.72], [0.0, 4.05, 18.71], [1.99, 6.01, 18.71], [1.95, 6.06, 20.59], [2.02, 7.98, 20.78], [0.04, 6.05, 20.79], [3.96, 3.93, 22.66], [2.0, 6.13, 23.03], [2.01, 5.67, 24.78], [2.04, 8.4, 25.33], [0.02, 5.9, 25.21], [0.01, 8.1, 6.88], [1.98, 10.04, 6.83], [2.0, 10.15, 8.72], [1.99, 12.04, 8.73], [3.97, 10.06, 8.74], [0.0, 8.09, 10.78], [1.99, 10.05, 10.77], [1.99, 10.16, 12.74], [1.99, 12.03, 12.74], [0.0, 10.05, 12.74], [0.0, 8.09, 14.73], [1.99, 10.05, 14.73], [1.99, 10.16, 16.72], [1.99, 12.03, 16.72], [0.0, 10.05, 16.72], [0.0, 8.09, 18.71], [1.99, 10.05, 18.71], [1.96, 10.1, 20.6], [2.0, 11.93, 20.73], [0.03, 9.98, 20.79], [0.01, 8.03, 22.79], [2.0, 9.94, 23.0], [2.01, 10.39, 24.75], [2.01, 12.14, 24.46], [0.03, 10.54, 25.41], [0.01, 12.13, 6.88], [1.98, 14.08, 6.83], [2.0, 14.19, 8.72], [1.99, 16.08, 8.73], [3.97, 14.09, 8.74], [0.0, 12.13, 10.78], [1.99, 14.09, 10.77], [1.99, 14.2, 12.74], [1.99, 16.07, 12.74], [0.0, 14.09, 12.74], [0.0, 12.13, 14.73], [1.99, 14.09, 14.73], [1.99, 14.2, 16.72], [1.99, 16.07, 16.72], [0.0, 14.09, 16.72], [0.0, 12.13, 18.71], [1.99, 14.09, 18.71], [1.95, 14.24, 20.67], [1.99, 16.12, 20.66], [0.03, 14.09, 20.65], [3.97, 12.2, 22.63], [2.01, 14.12, 22.58], [1.84, 14.25, 24.63], [2.0, 16.13, 24.61], [0.06, 14.17, 24.56], [2.06, 14.22, 47.95], [0.07, 15.52, 47.95], [0.06, 11.52, 46.06], [2.05, 12.83, 46.06], [2.05, 14.21, 44.15], [0.06, 15.52, 44.15], [0.06, 11.51, 42.24], [2.05, 12.83, 42.24], [2.05, 14.2, 40.33], [0.06, 15.52, 40.33], [0.06, 11.51, 38.41], [2.05, 12.83, 38.41], [2.05, 14.2, 36.5], [0.06, 15.52, 36.5], [0.06, 11.51, 34.58], [2.05, 12.83, 34.58], [2.05, 14.2, 32.67], [0.06, 15.52, 32.67], [0.06, 11.46, 30.76], [2.05, 12.72, 30.86], [2.05, 14.0, 28.95], [0.07, 15.24, 29.03], [0.05, 11.56, 26.85], [2.05, 12.91, 26.88], [2.06, 13.36, 49.17], [0.07, 0.23, 49.17], [2.06, 8.84, 47.95], [0.07, 10.13, 47.95], [0.06, 6.13, 46.06], [2.05, 7.45, 46.06], [2.05, 8.82, 44.15], [0.06, 10.14, 44.15], [0.06, 6.12, 42.24], [2.05, 7.44, 42.24], [2.05, 8.82, 40.33], [0.06, 10.14, 40.33], [0.06, 6.12, 38.41], [2.05, 7.44, 38.41], [2.05, 8.82, 36.5], [0.06, 10.14, 36.5], [0.06, 6.12, 34.58], [2.05, 7.44, 34.58], [2.05, 8.82, 32.67], [0.06, 10.14, 32.67], [0.06, 6.16, 30.73], [2.05, 7.47, 30.73], [2.03, 8.9, 28.85], [0.05, 10.19, 28.78], [0.05, 6.38, 26.89], [2.04, 7.69, 26.84], [2.06, 7.98, 49.17], [0.07, 11.0, 49.17], [2.06, 3.46, 47.95], [0.07, 4.75, 47.95], [0.06, 0.75, 46.06], [2.05, 2.06, 46.06], [2.05, 3.44, 44.15], [0.06, 4.75, 44.15], [0.06, 0.74, 42.24], [2.05, 2.06, 42.24], [2.05, 3.43, 40.33], [0.06, 4.75, 40.33], [0.06, 0.74, 38.41], [2.05, 2.06, 38.41], [2.05, 3.43, 36.5], [0.06, 4.75, 36.5], [0.06, 0.74, 34.58], [2.05, 2.06, 34.58], [2.05, 3.43, 32.67], [0.06, 4.75, 32.67], [0.06, 0.78, 30.73], [2.05, 2.12, 30.72], [2.06, 3.56, 28.82], [0.07, 4.87, 28.74], [0.13, 0.86, 27.67], [2.12, 1.93, 27.18], [2.06, 2.59, 49.17], [0.07, 5.61, 49.17]], "relaxed_positions_A": [[0.01, 0.02, 6.88], [1.98, 1.97, 6.83], [2.0, 2.07, 8.72], [1.99, 3.97, 8.73], [3.97, 1.98, 8.74], [0.0, 0.01, 10.78], [1.99, 1.97, 10.77], [1.99, 2.09, 12.74], [1.99, 3.95, 12.74], [0.0, 1.97, 12.74], [0.0, 0.01, 14.73], [1.99, 1.97, 14.73], [1.99, 2.09, 16.72], [1.99, 3.95, 16.72], [0.0, 1.97, 16.72], [0.0, 0.01, 18.71], [1.99, 1.97, 18.71], [1.97, 1.98, 20.66], [1.99, 4.11, 20.74], [0.01, 2.03, 20.66], [3.93, 16.12, 22.64], [2.02, 2.02, 22.61], [1.83, 1.85, 24.59], [2.0, 3.96, 24.67], [0.06, 2.0, 24.52], [0.01, 4.06, 6.88], [1.98, 6.01, 6.83], [2.0, 6.11, 8.72], [1.99, 8.01, 8.73], [3.97, 6.02, 8.74], [0.0, 4.05, 10.78], [1.99, 6.01, 10.77], [1.99, 6.13, 12.74], [1.99, 7.99, 12.74], [0.0, 6.01, 12.74], [0.0, 4.05, 14.73], [1.99, 6.01, 14.73], [1.99, 6.13, 16.72], [1.99, 7.99, 16.72], [0.0, 6.01, 16.72], [0.0, 4.05, 18.71], [1.99, 6.01, 18.71], [1.98, 6.05, 20.6], [1.99, 8.04, 20.8], [0.01, 6.08, 20.8], [3.97, 3.93, 22.63], [2.0, 6.16, 23.1], [2.0, 5.66, 24.82], [2.01, 8.47, 25.46], [0.02, 5.9, 25.3], [0.01, 8.1, 6.88], [1.98, 10.04, 6.83], [2.0, 10.15, 8.72], [1.99, 12.04, 8.73], [3.97, 10.06, 8.74], [0.0, 8.09, 10.78], [1.99, 10.05, 10.77], [1.99, 10.16, 12.74], [1.99, 12.03, 12.74], [0.0, 10.05, 12.74], [0.0, 8.09, 14.73], [1.99, 10.05, 14.73], [1.99, 10.16, 16.72], [1.99, 12.03, 16.72], [0.0, 10.05, 16.72], [0.0, 8.09, 18.71], [1.99, 10.05, 18.71], [1.98, 10.09, 20.6], [1.99, 11.98, 20.73], [0.0, 10.01, 20.8], [0.0, 8.04, 22.76], [1.99, 9.94, 23.09], [2.0, 10.4, 24.82], [2.0, 12.15, 24.5], [0.02, 10.58, 25.49], [0.01, 12.13, 6.88], [1.98, 14.08, 6.83], [2.0, 14.19, 8.72], [1.99, 16.08, 8.73], [3.97, 14.09, 8.74], [0.0, 12.13, 10.78], [1.99, 14.09, 10.77], [1.99, 14.2, 12.74], [1.99, 16.07, 12.74], [0.0, 14.09, 12.74], [0.0, 12.13, 14.73], [1.99, 14.09, 14.73], [1.99, 14.2, 16.72], [1.99, 16.07, 16.72], [0.0, 14.09, 16.72], [0.0, 12.13, 18.71], [1.99, 14.09, 18.71], [1.96, 14.17, 20.67], [1.98, 16.13, 20.67], [0.01, 14.09, 20.67], [3.97, 12.18, 22.64], [2.01, 14.1, 22.61], [1.84, 14.25, 24.62], [2.0, 16.13, 24.6], [0.06, 14.16, 24.58], [2.04, 14.24, 48.03], [0.05, 15.54, 48.03], [0.05, 11.54, 46.14], [2.03, 12.85, 46.14], [2.03, 14.23, 44.23], [0.04, 15.54, 44.24], [0.04, 11.53, 42.33], [2.03, 12.85, 42.33], [2.03, 14.22, 40.41], [0.04, 15.54, 40.41], [0.04, 11.53, 38.5], [2.03, 12.85, 38.5], [2.03, 14.22, 36.58], [0.04, 15.54, 36.58], [0.04, 11.53, 34.67], [2.03, 12.85, 34.67], [2.03, 14.22, 32.75], [0.04, 15.54, 32.75], [0.04, 11.5, 30.85], [2.03, 12.78, 30.92], [2.03, 14.04, 28.99], [0.04, 15.31, 29.06], [0.03, 11.6, 26.91], [2.02, 12.94, 26.91], [2.04, 13.38, 49.25], [0.05, 0.25, 49.25], [2.04, 8.86, 48.03], [0.05, 10.15, 48.03], [0.05, 6.16, 46.14], [2.03, 7.47, 46.14], [2.03, 8.84, 44.23], [0.04, 10.16, 44.24], [0.04, 6.15, 42.33], [2.03, 7.47, 42.33], [2.03, 8.84, 40.41], [0.04, 10.16, 40.41], [0.04, 6.15, 38.5], [2.03, 7.47, 38.5], [2.03, 8.84, 36.58], [0.04, 10.16, 36.58], [0.04, 6.15, 34.67], [2.03, 7.47, 34.67], [2.03, 8.84, 32.75], [0.04, 10.16, 32.75], [0.04, 6.17, 30.8], [2.03, 7.49, 30.82], [2.02, 8.93, 28.95], [0.03, 10.24, 28.86], [0.02, 6.41, 26.97], [2.01, 7.72, 26.94], [2.04, 8.0, 49.25], [0.05, 11.02, 49.25], [2.04, 3.48, 48.03], [0.05, 4.77, 48.03], [0.05, 0.77, 46.14], [2.03, 2.09, 46.14], [2.03, 3.46, 44.23], [0.04, 4.78, 44.24], [0.04, 0.76, 42.33], [2.03, 2.08, 42.33], [2.03, 3.45, 40.41], [0.04, 4.77, 40.41], [0.04, 0.76, 38.5], [2.03, 2.08, 38.5], [2.03, 3.45, 36.58], [0.04, 4.77, 36.58], [0.04, 0.76, 34.67], [2.03, 2.08, 34.67], [2.03, 3.45, 32.75], [0.04, 4.77, 32.75], [0.04, 0.77, 30.81], [2.03, 2.13, 30.8], [2.03, 3.55, 28.88], [0.04, 4.88, 28.82], [0.1, 0.89, 27.61], [2.09, 1.98, 27.19], [2.04, 2.61, 49.25], [0.05, 5.63, 49.25]], "largest_force_eV_per_A": 0.074}, "notes_on_the_results": {"warnings": ["The slab of BaTiO₃ carries a field, by which its levels are put 0.29 eV lower at the interface than in its middle. The values are less sure for that.", "Alone, the slab of Si has states deep in its gap, as a face that isn't fully reconstructed does. Its bare levels, the dipole and the work may therefore be far from a real surface's, and so may the line-up where the crystals hardly bond.", "The joined cell has next to no gap in r²SCAN, so the offsets depend on how the states there are filled."]}, "run_times": ["structure search with the learned potential PET-MAD and D3 (178 atoms): 597 s on 16 vCPUs (AMD EPYC).", "r²SCAN+rVV10 potentials and edges of a bulk crystal in our DFT code, 2 runs (2 to 5 atoms): 5 to 7 s each on 16 vCPUs (Intel Xeon).", "HSE06 band edges of a bulk crystal in our DFT code, 2 runs (2 to 5 atoms): 6 to 14 s each on 16 vCPUs (Intel Xeon).", "r²SCAN+rVV10 relaxation of a slab in our DFT code, 5 runs (78 to 178 atoms): 66 to 1,390 s each on 16 vCPUs (AMD EPYC).", "r²SCAN+rVV10 single point of a slab in our DFT code, 5 runs (78 to 178 atoms): 34 to 360 s each on 16 vCPUs (AMD EPYC)."]}